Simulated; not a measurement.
{"formula": "Nb2PtS5", "space_group": "C2/m", "property": "orbital make-up of the electronic states", "method": {"name": "r²SCAN, with Löwdin's projections of the states", "program": "our DFT code", "known_error": "In our tests on 61 crystals, our DFT code and VASP agreed within 0.05 eV on a centre and 1 point on a share nine times in ten, but another choice of orbitals often changes a share by 10 to 60% of itself, and typically moves a centre by 0.1 eV, or by 0.3 for an early metal's d and 0.7 for a metal's p."}, "notes": ["Our DFT code projects the states on free atoms' orbitals, made orthogonal by Löwdin's method, and our own script averages over energy, so counts and shares are approximate.", "A shell's centre is the mean energy of the middle 80% of its filled states, over all its element's atoms, and its marks are the means around their 10% and 90% points. Its count includes its share of the bonds, so a formally empty shell has one too.", "Energies are from the Fermi level, and states are counted down to −12 eV, or −17 for Nb 4d and S 3p. A shell may have gaps between its marks, so its centre is a mean and needn't be a level. Weight in a distant band can pull a mark far out, and the centre too.", "Densities of states are of both spins, and are converged to about 5%, except beside narrow peaks and in dips. Those at the Fermi level are averaged over about 0.1 eV, so beside a steep edge they take in its tail.", "The rest of the states lies in shells that aren't named, such as most elements' outer s, or in no orbital, as between the atoms. Most metals' empty p shells aren't projected on, so their neighbours' counts and shares take in part of that weight.", "These states are calculated without spin–orbit coupling, which would split Pt 5d."], "caution": "Some of these results are doubtful; see the notes after them.", "structure": {"cell": {"a": 12.267, "b": 3.31, "c": 16.026, "beta": 110.07}, "sites": [["Pt", "2a", 0, 0, 0], ["Pt", "2c", 0, 0, 0.5], ["Nb", "4i", 0.1343, 0, 0.3711], ["Nb", "4i", 0.4389, 0, 0.8206], ["S", "4i", 0.0915, 0, 0.8939], ["S", "4i", 0.1696, 0, 0.1239], ["S", "4i", 0.2626, 0, 0.6889], ["S", "4i", 0.3599, 0, 0.4977], ["S", "4i", 0.4795, 0, 0.2996]], "relaxed_in": "r²SCAN", "starting_structure": "a guess, made by putting other elements into another crystal's structure, and relaxing or resizing it with learned potentials"}, "values": {"filled_shells": {"Pt 5d": {"electrons_per_atom": 8.6, "centre_eV": -3.4, "lower_mark_eV": -6.0, "upper_mark_eV": -1.3}, "Nb 4d": {"electrons_per_atom": 4.0, "centre_eV": null, "lower_mark_eV": null, "upper_mark_eV": -0.5}, "S 3p": {"electrons_per_atom": 4.4, "centre_eV": -3.62, "lower_mark_eV": -6.2, "upper_mark_eV": -1.4}}, "states_at_the_fermi_level_per_eV_per_atom": 0.12, "mean_states_per_eV_per_atom_in_ranges_from_the_fermi_level": {"−1.5 to 0 eV": 0.45, "−0.3 to 0 eV": 0.38, "0 to 0.3 eV": 0.083, "0 to 1.5 eV": 0.25}, "shares_at_the_fermi_level_percent": {"Nb 4d": 51, "S 3p": 33, "Pt 5d": 12, "the rest": 4}, "states_at_the_fermi_level_per_eV_per_atom_of_its_element": {"Pt 5d": 0.12, "Nb 4d": 0.25, "S 3p": 0.065}}, "ground_state": {"method": "r²SCAN", "program": "our DFT code", "energy_above_hull_meV_per_atom": 35, "magnetic_order": "none"}, "notes_on_the_results": {"notes": ["Part of Nb 4d lies far down, among the s bands, which pull its lower mark down to −9.6 eV, and can pull its centre too, which comes out at −3.40 eV, so neither is given as a value.", "Averaged over about 0.1 eV, the curve that gives the ranges' means has 0.243 at its own Fermi level, so the figures at the Fermi level depend much on how the states are smeared and sampled.", "Within 1.5 eV of the Fermi level the density of states, per eV and atom and averaged over about 0.1 eV, is highest (0.77) at the lower end of that range. Within 1.5 eV of the Fermi level it is lowest (0.077) at +0.15 eV.", "The remaining notes are on the crystal's structure and ground state.", "The ground state's bands, in r²SCAN, touch or overlap only slightly, and that functional can close a real gap."]}, "run_times": {"this_property": ["Our DFT code, r²SCAN single point with density of states (16 atoms, 11×11×11 k-mesh, 21×21×21 k-mesh for the density of states): 4.9 min on 16 vCPUs (AMD EPYC)."]}}